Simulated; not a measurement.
{"series": "Pairs of a vacancy of In with a defect on a site of As in In0.5Ga0.5As ordered in (001) planes, at the charge 0", "what_changes": "the partner", "about": "These values are gathered from the members' own records, and the series may have further members that aren't given here. A pair of members is compared in the methods that have both. The methods disagree on it if two put it in opposite orders, each by more than any stated margin, and it's otherwise too close to tell if one is within that margin. Signs are counted likewise. A percentage is null where the mean size is within the margin. Agreement between methods doesn't show that they're right.", "quantities": [{"quantity": "the relaxation volume, in Å³", "methods_and_checks": ["Plane-wave PAW DFT, from supercells' stresses, with each method on its own lattice. Against measurements, and as a share of their mean size, HSE06 missed the volumes of 12 dopants in Si, Ge, GaAs and diamond by 20% on average, the pressure shifts of 16 levels in Si, Ge, GaAs and InP by 19%, and the traceless dipoles of 6 defects in Si and diamond by 26%, with every clear sign right. Most of those levels' shifts are largely the band's own. No other host was checked, and so no oxide or nitride."], "members": [{"member": "S on a site of As", "HSE06": -21.7, "DD-r²SCAN": -22.3, "r²SCAN": -24.2}, {"member": "Te on a site of As", "HSE06": -11.4, "DD-r²SCAN": -11.3, "r²SCAN": -12.7}, {"member": "a vacancy of As", "HSE06": -5.8, "DD-r²SCAN": -6.4, "r²SCAN": -6.9}], "agreement": {"margin": 0.7, "all methods": {"on_each_member's_sign": {"agree": 3, "disagree": 0}, "on_each_pair's_order": {"agree": 3, "disagree": 0}}, "DD-r²SCAN against HSE06": {"on_each_member's_sign": {"agree": 3, "disagree": 0}, "on_each_pair's_order": {"agree": 3, "disagree": 0}, "mean_difference": -0.367, "mean_absolute_difference_as_percent_of_the_mean_size": 3.3, "mean_absolute_difference_in_changes_between_members_as_percent_of_their_mean_size": 4.4}, "r²SCAN against HSE06": {"on_each_member's_sign": {"agree": 3, "disagree": 0}, "on_each_pair's_order": {"agree": 3, "disagree": 0}, "mean_difference": -1.63, "mean_absolute_difference_as_percent_of_the_mean_size": 12.6, "mean_absolute_difference_in_changes_between_members_as_percent_of_their_mean_size": 8.8}}}]}